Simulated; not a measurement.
{"property": "binding of a point defect to a dislocation", "host": "Ag", "host_structure": "fcc", "dislocation": "1/2⟨110⟩ edge dislocation", "burgers_vector": "1/2⟨110⟩, 2.87 Å long", "line": "⟨112⟩", "glide_plane": "{111}", "defect": "V in place of Ag", "series": ["Substitutes for Ag, and its vacancy, at the 1/2⟨110⟩ edge dislocation in Ag, by defect", "V in place of Ag at the dislocations of Ag, by dislocation", "Substitutional V at the 1/2⟨110⟩ edge dislocation in fcc elements, by host"], "definition": "The defect's energy in the perfect crystal less that at its best place found at the core, each over the same cell without it, so that a positive value means attraction. The defect is defined by the atoms added and removed, and may take any shape.", "cell": "A periodic cell of 744 atoms, 9.9 Å long along the line, has two straight dislocations of opposite sign. Each lies 25 Å from the nearest other, and the cell was strained to cancel its mean normal stresses across the line, which leaves shear stresses of up to 0.5 GPa. Like dislocations repeat every 45 Å on a glide plane, which makes a split or spread core narrower than a lone one. One dislocation takes the defect.", "method": "Plane-wave PAW DFT in our DFT code, at 0 K, with no vibrations or spin–orbit coupling. Every run has a cutoff of 330 eV (the middle of its fade, and below the program's default for many elements), with our DFT code's larger frozen core for Ag, and Gaussian smearing of 0.25 eV. PBEsol relaxed the structures, at its own lattice. The values in r²SCAN and RPBE are single points on those, scaled to each one's own volume. Each supercell's energy follows our DFT code's search for lower electronic states, magnetic ones included. The reference is a perfect supercell of 288 atoms with the same length along the line. Forces are under 0.02 eV/Å, with the atoms over 11 Å across the line from the defect held, on a 1×1×2 k-mesh that is shifted by a quarter step. Half-shifted meshes of 1×2×6 and 3×3×6 in the two cells, run from the same moments with no new search, change PBEsol's binding by -0.07 eV, which is added to each method's value. They also decide between places within 0.08 eV.", "search": "At the core the learned potential PET-OMat made 39 relaxations, from unlike sites and from random leaps. DFT relaxed 5 structures: the lowest of those and some sites picked for their strain or bonding. The perfect crystal was searched likewise, with 1 in DFT.", "known_errors": "This kind of calculation narrowly missed its check against measurements. r²SCAN gave 9 of 13 bindings within a factor of 1.5 (median error 18%), while H in Al, N in Fe, O in Ta and Ag in Al were 36 to 70% too weak. Differences between like cases had 13 of 16 signs right, but a median error of 53%, where 50% was allowed. That covers only the hosts Al, Fe, Ni, Cu, Ag, Ta and W. In a test with embedded-atom potentials, this cell bound a vacancy 16% more strongly in Al and 26% more strongly in Cu than a cell over twice as wide. In 5 DFT repeats, a line at least half as long again changed the binding by 0.015 eV (3%) on average. In 11 random cases, a search twice as wide and from another seed changed none by over 0.03 eV (3%). On nine bindings in Al, Cu, Mo and W, eight of them in smaller cells, r²SCAN in VASP differed by 0.012 eV (2%) on average, and by at most 0.035 eV (9%). On 27 in Al, Nb and Ta it differed by 0.029 eV (4%) on average, and most for Fe, whose moments differed too: by 0.12 eV (14%) in Ta, and by 0.23 eV in Nb, where our DFT code found no binding. In 58 tests of r²SCAN, PBEsol and RPBE on small cells, these settings gave forces within 0.5% of those at 600 eV with the default cores.", "doubts": ["Some of these results are doubtful; see the notes after them."], "binding_energy_eV": {"PBEsol": -0.02, "r²SCAN": -0.03, "RPBE": -0.03}, "agreement": "At least one is within 0.03 eV of zero, so the sign is unsure. They span 0.01 eV, or 37% of their mean size.", "by_place": {"about": "PBEsol's binding at each unlike place that it relaxed, on the relaxations' mesh, plus the finer meshes' change of the best place's binding. So the other rows can be 0.1 eV off.", "columns": ["x from the core's middle (Å)", "y", "the clean site's volume (% over the crystal's)", "nearest atoms", "binding (eV)"], "rows": [[-2.8, -5.6, -1.3, "12 Ag at 2.77–2.90 Å", -0.02], [-5.5, -3.2, -2.1, "12 Ag at 2.77–2.88 Å", -0.03], [18.1, -0.4, 0.0, "12 Ag at 2.84–2.86 Å", -0.03, "between the dislocations"], [-5.4, -0.9, -2.0, "11 Ag at 2.71–2.89 Å", -0.08], [-6.1, 1.5, 5.7, "13 Ag at 2.76–3.34 Å", -0.08]]}, "structures_in_PBEsol": {"about": "Of the main states. Atoms are given in Å from the guest, with z along the line, and at the core y normal to {111}. The crystal's nearest neighbours are 2.87 Å apart. A Löwdin charge depends on its basis, and suits only a comparison of the two places.", "clean_core": {"atoms_unlike_the_crystal's_by_common_neighbour_analysis_in_4.96_ang_of_line": {"hcp": 12, "other": 9}}, "at_the_core": {"ang_from_the_core's_middle": 6.3, "side": "the extra half-plane's (compressed)", "clean_site's_Voronoi_volume_percent_over_the_crystal's": -1.3, "nearest_atoms": "12 Ag at 2.77–2.90 Å", "ang_off_its_site": 0.0, "host_atoms_that_moved_over_0.3_bonds": 0, "Lowdin_charge_e": 0.14, "moment_added_to_the_cell_muB": 2.9, "guest's_Hirshfeld_moment_muB": 2.46, "atoms": ["V 0.00 0.00 0.00", "Ag 2.77 -0.01 -0.02", "Ag -2.78 0.03 0.05", "Ag -1.39 0.01 -2.45", "Ag 1.39 0.00 2.45", "Ag -1.36 2.36 0.82", "Ag 1.39 -0.01 -2.48", "Ag -1.42 -2.34 -0.80", "Ag 1.40 2.36 0.76", "Ag -1.39 0.01 2.49", "Ag 1.38 -2.36 -0.83", "Ag -0.02 -2.35 1.65", "Ag 0.02 2.36 -1.69", "Ag -2.76 2.39 -1.62", "Ag 2.78 -2.38 1.65", "Ag -2.82 -2.33 1.70", "Ag 0.02 2.37 3.27", "Ag 2.79 2.38 -1.73", "Ag -0.02 -2.37 -3.30"]}, "in_the_perfect_crystal": {"nearest_atoms": "12 Ag at 2.85 Å", "ang_off_its_site": 0.0, "host_atoms_that_moved_over_0.3_bonds": 0, "Lowdin_charge_e": 0.15, "moment_added_to_the_cell_muB": 3.0, "guest's_Hirshfeld_moment_muB": 2.5, "atoms": ["V 0.00 0.00 0.00", "Ag 0.00 -2.33 1.64", "Ag 0.00 2.33 -1.64", "Ag -2.85 0.00 0.00", "Ag 2.85 0.00 0.00", "Ag -1.42 0.00 2.47", "Ag 1.42 0.00 -2.47", "Ag 1.43 -2.33 -0.83", "Ag -1.43 2.33 0.83", "Ag -1.43 -2.33 -0.83", "Ag -1.43 0.00 -2.47", "Ag 1.43 2.33 0.83", "Ag 1.43 0.00 2.47", "Ag -2.87 -2.34 1.65", "Ag 2.87 2.34 -1.65", "Ag -2.87 2.34 -1.65", "Ag 2.87 -2.34 1.65", "Ag 0.00 -2.34 -3.31", "Ag 0.00 2.34 3.31"]}}, "notes_on_the_results": {"doubts": ["The defect is hardly bound or is repelled, so the value is only that of the best place tried, 6 Å from the core's middle, and would tend to zero farther out."]}, "run_times": ["PBEsol relaxation of the host alone in the dipole's cell, with a search for lower electronic states, in our DFT code (744 atoms): 207 s on one H200.", "a search of a defect's sites and shapes, with the learned potential PET-OMat, 2 runs (288 to 744 atoms): 44 to 62 s each on 16 vCPUs (Intel Xeon).", "PBEsol relaxation of the defect in the dipole's cell, with a search for lower electronic states, in our DFT code, 5 runs (744 atoms): 212 to 222 s each on one H100.", "PBEsol single point of the host alone in the dipole's cell, on a finer mesh, in our DFT code (744 atoms): 48 s on one H100.", "PBEsol single point of the defect in the dipole's cell, on a finer mesh, in our DFT code, 3 runs (744 atoms): 284 to 316 s each on one H100.", "r²SCAN single point of the defect in the dipole's cell, with a search for lower electronic states, in our DFT code (744 atoms): 252 s on one H100.", "r²SCAN single point of the host alone in the dipole's cell, with a search for lower electronic states, in our DFT code (744 atoms): 300 s on one H100.", "RPBE single point of the defect in the dipole's cell, with a search for lower electronic states, in our DFT code (744 atoms): 177 s on one H100.", "RPBE single point of the host alone in the dipole's cell, with a search for lower electronic states, in our DFT code (744 atoms): 197 s on one H200.", "PBEsol relaxation of the host alone in the perfect supercell, with a search for lower electronic states, in our DFT code (288 atoms): 394 s on 32 vCPUs (AMD EPYC).", "PBEsol relaxation of the defect in the perfect supercell, with a search for lower electronic states, in our DFT code (288 atoms): 32 s on one H100.", "PBEsol single point of the host alone in the perfect supercell, on a finer mesh, in our DFT code (288 atoms): 27 s on one H200.", "PBEsol single point of the defect in the perfect supercell, on a finer mesh, in our DFT code (288 atoms): 67 s on one H100.", "r²SCAN single point of the defect in the perfect supercell, with a search for lower electronic states, in our DFT code (288 atoms): 45 s on one H100.", "r²SCAN single point of the host alone in the perfect supercell, with a search for lower electronic states, in our DFT code (288 atoms): 821 s on 32 vCPUs (AMD EPYC).", "RPBE single point of the defect in the perfect supercell, with a search for lower electronic states, in our DFT code (288 atoms): 27 s on one H100.", "RPBE single point of the host alone in the perfect supercell, with a search for lower electronic states, in our DFT code (288 atoms): 510 s on 32 vCPUs (AMD EPYC)."]}